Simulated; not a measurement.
{"formula": "Sr2Ga2SiO7", "space_group": "P2_1", "property": "Raman spectrum", "method": {"name": "harmonic modes at Γ, from force constants, Born charges and Raman tensors by perturbation theory in r²SCAN, with Placzek's formula for a powder's areas at 532 nm and 300 K, off resonance", "program": "The DFT code, with our own scripts for the modes, their symmetries and their areas", "known_error": "In our tests on 40 insulators, half of 110 measured Raman lines were met within 1.4%, and nine in ten within 7%; the line of largest area was the one that is measured strongest in 8 of 10 crystals (whose spectra we took from memory), and no efficiency was set against a measured one."}, "notes": ["Strongest means of largest area. Widths aren't calculated, and a narrow line may stand taller.", "Only a few kinds of bond are examined in naming a mode's motion, so it may also stretch others.", "Stability away from Γ wasn't calculated.", "The remaining notes are on the crystal's structure and ground state.", "The gap in r²SCAN is typically 20 to 30% too narrow, by our tests."], "caution": "Some of these results are doubtful; see the notes after them.", "values": {"lines_allowed_by_symmetry": 69, "strongest_line_cm-1": 511, "strongest_line_percent_of_area": 15, "strongest_line_efficiency_1e-9_per_cm_per_sr": 21, "total_efficiency_1e-9_per_cm_per_sr": 140, "lines": [{"frequency_cm-1": 72, "symmetry": "A", "area_percent_of_strongest": 4, "kinetic_energy_and_motion": "Sr 89%"}, {"frequency_cm-1": 80, "symmetry": "B", "area_percent_of_strongest": "<1", "kinetic_energy_and_motion": "O 44%, Sr 38%, Ga 15%"}, {"frequency_cm-1": 86, "symmetry": "A", "area_percent_of_strongest": 2, "kinetic_energy_and_motion": "Sr 48%, O 30%, Ga 20%"}, {"frequency_cm-1": 90, "symmetry": "B", "area_percent_of_strongest": "<1", "kinetic_energy_and_motion": "Sr 73%, O 18%"}, {"frequency_cm-1": 115, "symmetry": "A", "area_percent_of_strongest": 3, "kinetic_energy_and_motion": "Sr 53%, Ga 30%, O 15%"}, {"frequency_cm-1": 119, "symmetry": "A", "area_percent_of_strongest": 3, "kinetic_energy_and_motion": "Sr 81%"}, {"frequency_cm-1": 122, "symmetry": "B", "area_percent_of_strongest": 1, "kinetic_energy_and_motion": "Sr 74%, Ga 17%"}, {"frequency_cm-1": 127, "symmetry": "A", "area_percent_of_strongest": 8, "kinetic_energy_and_motion": "Sr 53%, Ga 30%, O 15%"}, {"frequency_cm-1": 131, "symmetry": "B", "area_percent_of_strongest": 9, "kinetic_energy_and_motion": "Sr 42%, Ga 37%, O 17%"}, {"frequency_cm-1": 132, "symmetry": "A", "area_percent_of_strongest": 17, "kinetic_energy_and_motion": "Sr 56%, Ga 27%"}, {"frequency_cm-1": 135, "symmetry": "B", "area_percent_of_strongest": 6, "kinetic_energy_and_motion": "Sr 49%, Ga 33%"}, {"frequency_cm-1": 144, "symmetry": "A", "area_percent_of_strongest": 3, "kinetic_energy_and_motion": "Sr 39%, Ga 35%, O 23%"}, {"frequency_cm-1": 147, "symmetry": "A", "area_percent_of_strongest": 4, "kinetic_energy_and_motion": "Ga 42%, Sr 34%, O 20%"}, {"frequency_cm-1": 158, "symmetry": "B", "area_percent_of_strongest": 3, "kinetic_energy_and_motion": "Ga 47%, Sr 32%, O 21%"}, {"frequency_cm-1": 171, "symmetry": "A", "area_percent_of_strongest": 3, "kinetic_energy_and_motion": "O 54%, Ga 28%"}, {"frequency_cm-1": 172, "symmetry": "B", "area_percent_of_strongest": "<1", "kinetic_energy_and_motion": "O 49%, Ga 25%, Sr 17%"}, {"frequency_cm-1": 179, "symmetry": "A", "area_percent_of_strongest": 8, "kinetic_energy_and_motion": "Ga 40%, O 33%, Sr 22%"}, {"frequency_cm-1": 182, "symmetry": "B", "area_percent_of_strongest": 3, "kinetic_energy_and_motion": "Sr 42%, O 34%, Ga 23%"}, {"frequency_cm-1": 186, "symmetry": "A", "area_percent_of_strongest": 4, "kinetic_energy_and_motion": "O 47%, Sr 29%, Ga 22%"}, {"frequency_cm-1": 190, "symmetry": "B", "area_percent_of_strongest": 2, "kinetic_energy_and_motion": "Sr 56%, Ga 23%, O 21%"}, {"frequency_cm-1": 192, "symmetry": "B", "area_percent_of_strongest": 3, "kinetic_energy_and_motion": "Sr 47%, O 30%, Ga 20%"}, {"frequency_cm-1": 202, "symmetry": "A", "area_percent_of_strongest": 5, "kinetic_energy_and_motion": "O 56%, Sr 18%, Si 17%"}, {"frequency_cm-1": 218, "symmetry": "B", "area_percent_of_strongest": 2, "kinetic_energy_and_motion": "O 50%, Ga 26%, Sr 20%"}, {"frequency_cm-1": 219, "symmetry": "A", "area_percent_of_strongest": 3, "kinetic_energy_and_motion": "O 54%, Ga 39%"}, {"frequency_cm-1": 224, "symmetry": "A", "area_percent_of_strongest": 4, "kinetic_energy_and_motion": "O 62%, Sr 18%"}, {"frequency_cm-1": 227, "symmetry": "B", "area_percent_of_strongest": 1, "kinetic_energy_and_motion": "O 72%, Ga 16%"}, {"frequency_cm-1": 233, "symmetry": "B", "area_percent_of_strongest": 15, "kinetic_energy_and_motion": "O 65%, Ga 23%"}, {"frequency_cm-1": 237, "symmetry": "B", "area_percent_of_strongest": 6, "kinetic_energy_and_motion": "O 69%"}, {"frequency_cm-1": 248, "symmetry": "A", "area_percent_of_strongest": 18, "kinetic_energy_and_motion": "O 87%"}, {"frequency_cm-1": 261, "symmetry": "A", "area_percent_of_strongest": 21, "kinetic_energy_and_motion": "O 96%"}, {"frequency_cm-1": 272, "symmetry": "B", "area_percent_of_strongest": 12, "kinetic_energy_and_motion": "Ga 44%, O 43%"}, {"frequency_cm-1": 275, "symmetry": "B", "area_percent_of_strongest": 15, "kinetic_energy_and_motion": "O 73%, Ga 23%"}, {"frequency_cm-1": 275, "symmetry": "A", "area_percent_of_strongest": 9, "kinetic_energy_and_motion": "O 50%, Ga 44%"}, {"frequency_cm-1": 288, "symmetry": "A", "area_percent_of_strongest": 21, "kinetic_energy_and_motion": "O 78%"}, {"frequency_cm-1": 307, "symmetry": "A", "area_percent_of_strongest": 7, "kinetic_energy_and_motion": "O 81%"}, {"frequency_cm-1": 309, "symmetry": "B", "area_percent_of_strongest": 6, "kinetic_energy_and_motion": "O 87%"}, {"frequency_cm-1": 324, "symmetry": "B", "area_percent_of_strongest": 3, "kinetic_energy_and_motion": "O 71%, Ga 16%"}, {"frequency_cm-1": 336, "symmetry": "A", "area_percent_of_strongest": 2, "kinetic_energy_and_motion": "O 81%, Ga 16%"}, {"frequency_cm-1": 336, "symmetry": "B", "area_percent_of_strongest": 1, "kinetic_energy_and_motion": "O 85%"}, {"frequency_cm-1": 356, "symmetry": "A", "area_percent_of_strongest": 2, "kinetic_energy_and_motion": "O 76%, Ga 16%"}, {"frequency_cm-1": 378, "symmetry": "B", "area_percent_of_strongest": 4, "kinetic_energy_and_motion": "O 81%"}, {"frequency_cm-1": 454, "symmetry": "A", "area_percent_of_strongest": 10, "kinetic_energy_and_motion": "O 87%"}, {"frequency_cm-1": 460, "symmetry": "B", "area_percent_of_strongest": 3, "kinetic_energy_and_motion": "O 90%"}, {"frequency_cm-1": 477, "symmetry": "A", "area_percent_of_strongest": "<1", "kinetic_energy_and_motion": "O 89%"}, {"frequency_cm-1": 490, "symmetry": "B", "area_percent_of_strongest": 1, "kinetic_energy_and_motion": "O 92%"}, {"frequency_cm-1": 501, "symmetry": "B", "area_percent_of_strongest": 2, "kinetic_energy_and_motion": "O 87%"}, {"frequency_cm-1": 506, "symmetry": "A", "area_percent_of_strongest": 11, "kinetic_energy_and_motion": "O 76%, Ga 24%"}, {"frequency_cm-1": 511, "symmetry": "A", "area_percent_of_strongest": 100, "kinetic_energy_and_motion": "O 82%, Ga 16%"}, {"frequency_cm-1": 520, "symmetry": "B", "area_percent_of_strongest": 5, "kinetic_energy_and_motion": "O 77%, Ga 23%"}, {"frequency_cm-1": 544, "symmetry": "A", "area_percent_of_strongest": 3, "kinetic_energy_and_motion": "O 62%, Si 22%, Ga 16%"}, {"frequency_cm-1": 551, "symmetry": "B", "area_percent_of_strongest": "<1", "kinetic_energy_and_motion": "O 64%, Si 23%"}, {"frequency_cm-1": 553, "symmetry": "A", "area_percent_of_strongest": 33, "kinetic_energy_and_motion": "O 65%, Si 25%"}, {"frequency_cm-1": 566, "symmetry": "B", "area_percent_of_strongest": 2, "kinetic_energy_and_motion": "O 65%, Si 24%"}, {"frequency_cm-1": 620, "symmetry": "B", "area_percent_of_strongest": 13, "kinetic_energy_and_motion": "O 78%, Si 15%"}, {"frequency_cm-1": 621, "symmetry": "A", "area_percent_of_strongest": 85, "kinetic_energy_and_motion": "O 80%, Si 16%"}, {"frequency_cm-1": 659, "symmetry": "A", "area_percent_of_strongest": 5, "kinetic_energy_and_motion": "O 88%"}, {"frequency_cm-1": 683, "symmetry": "B", "area_percent_of_strongest": 5, "kinetic_energy_and_motion": "O 90%"}, {"frequency_cm-1": 696, "symmetry": "B", "area_percent_of_strongest": 11, "kinetic_energy_and_motion": "O 88%"}, {"frequency_cm-1": 698, "symmetry": "A", "area_percent_of_strongest": 52, "kinetic_energy_and_motion": "O 90%"}, {"frequency_cm-1": 718, "symmetry": "B", "area_percent_of_strongest": 7, "kinetic_energy_and_motion": "O 87%"}, {"frequency_cm-1": 725, "symmetry": "A", "area_percent_of_strongest": 29, "kinetic_energy_and_motion": "O 89%"}, {"frequency_cm-1": 848, "symmetry": "A", "area_percent_of_strongest": 2, "kinetic_energy_and_motion": "O 65%, Si 35%; stretches Si–O"}, {"frequency_cm-1": 865, "symmetry": "B", "area_percent_of_strongest": 1, "kinetic_energy_and_motion": "O 87%; stretches Si–O"}, {"frequency_cm-1": 876, "symmetry": "A", "area_percent_of_strongest": 11, "kinetic_energy_and_motion": "O 89%; stretches Si–O"}, {"frequency_cm-1": 911, "symmetry": "B", "area_percent_of_strongest": 1, "kinetic_energy_and_motion": "O 68%, Si 32%; stretches Si–O"}, {"frequency_cm-1": 931, "symmetry": "B", "area_percent_of_strongest": 3, "kinetic_energy_and_motion": "O 71%, Si 28%; stretches Si–O"}, {"frequency_cm-1": 932, "symmetry": "A", "area_percent_of_strongest": 7, "kinetic_energy_and_motion": "O 73%, Si 26%; stretches Si–O"}, {"frequency_cm-1": 995, "symmetry": "A", "area_percent_of_strongest": 9, "kinetic_energy_and_motion": "O 57%, Si 43%; stretches Si–O"}, {"frequency_cm-1": 996, "symmetry": "B", "area_percent_of_strongest": 1, "kinetic_energy_and_motion": "O 56%, Si 44%; stretches Si–O"}], "optical_modes_by_where_symmetry_allows_them": {"Raman and infrared": "35A + 34B"}, "mean_electronic_permittivity": 2.98}, "structure": {"cell": {"a": 5.315, "b": 7.971, "c": 7.98, "beta": 90.33}, "sites": [["Sr", "2a", -0.0002, 0, 0.4043], ["Sr", "2a", 0.0168, 0.3218, 0.0779], ["Ga", "2a", 0.4714, 0.5239, 0.893], ["Ga", "2a", 0.4982, 0.6654, 0.2556], ["Si", "2a", 0.4515, 0.8078, 0.6088], ["O", "2a", 0.194, 0.0238, 0.1134], ["O", "2a", 0.2477, 0.3069, 0.3954], ["O", "2a", 0.2985, 0.3342, 0.8189], ["O", "2a", 0.3015, 0.5823, 0.087], ["O", "2a", 0.3097, 0.7487, 0.433], ["O", "2a", 0.3195, 0.9904, 0.6499], ["O", "2a", 0.3288, 0.6826, 0.7486]], "relaxed_in": "r²SCAN", "starting_structure": "a guess, made by putting other elements into another crystal's structure, and relaxing or resizing it with learned potentials"}, "ground_state": {"method": "r²SCAN", "program": "dft", "energy_above_hull_meV_per_atom": 0, "magnetic_order": "none"}, "notes_on_the_results": {"notes": ["The line at 621 cm⁻¹ is 85% as strong as the strongest, so a small error could make them change places.", "In the vibration at 511 cm⁻¹, with the largest move of an atom taken as 0.1 Å, the first-order changes of length include −0.02 to +0.08 Å for Ga–O (1.78 to 1.87 Å long, and changing most at 1.86) and −0.07 to +0.01 Å for Sr–O (2.48 to 2.89 Å long, and changing most at 2.57).", "For the three strongest lines, the sites with at least 15% of the kinetic energy are: O4 (60%) in the A line at 511 cm⁻¹; O5 (30%), O6 (29%) and Si (16%) in the A line at 621 cm⁻¹; O1 (70%) in the A line at 698 cm⁻¹. An element's sites are numbered in the structure's order.", "Polar modes are given at their transverse frequencies, with only the Raman area that is scattered within about 15 cm⁻¹ of those. Their longitudinal and oblique waves scatter at other frequencies, up to 1033 cm⁻¹, and are left out of the lines, the total and the shares."]}, "run_times": {"this_property": ["r²SCAN DFPT Γ-point phonons, permittivity and Born charges with their ground state (24 atoms, 24 k-points, further k-points of its own for the field's response): 2.2 min on 16 vCPUs (Intel Xeon).", "r²SCAN DFPT Raman tensors and χ⁽²⁾ with their ground state (24 atoms, 12 k-points, 45-point k-mesh for the density and further k-points of its own for the field's response): 76 s on 16 vCPUs (AMD EPYC).", "Together these used 55 vCPU-minutes."]}}